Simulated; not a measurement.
{"series": "Adsorption of H2S and the thiols, RSH, on hydroxylated α-Al₂O₃(0001), with 15.3 bridging OH per nm²", "what_changes": "the group R", "about": "These values are gathered from the members' own records, and the series may have further members that aren't given here. A pair of members is compared in the methods that have both. The methods disagree on it if two put it in opposite orders, each by more than any stated margin, and it's otherwise too close to tell if one is within that margin. Signs are counted likewise. A percentage is null where the mean size is within the margin. Agreement between methods doesn't show that they're right.", "quantities": [{"quantity": "adsorption energy, in eV", "methods_and_checks": ["Plane-wave PAW DFT, with one adsorbate in a periodic slab's cell. A learned potential proposed the poses, r²SCAN+rVV10 relaxed the best, and the other functionals took its lowest structure, which they relaxed again on metals and left as it was elsewhere, so another form may be lower in them. Each value is for the lowest structure found in which the adsorbate stays whole, counted from the clean slab and the free adsorbate, and is negative for binding. A member that reacted in every start, or in effect in its lowest structure, is missing. Reactions weren't searched for and no barrier was calculated, so a member with no remark on a lower product may be only metastable too. Members can also differ in their cell, as each one's coverage shows, and unlike surfaces in their slab's thickness and in how fully they're ended."], "members": [{"member": "H2S", "note": "0.7 per nm²; hydrogen-bonded; its class is unchecked against measurements", "r²SCAN+rVV10": -0.44, "rev-vdW-DF2": -0.4, "RPBE-D3": -0.47, "HSE06-D3": -0.47, "ωB97M-V": -0.38}, {"member": "MeSH", "note": "0.7 per nm²; hydrogen-bonded; its class is unchecked against measurements", "r²SCAN+rVV10": -0.49, "rev-vdW-DF2": -0.45, "RPBE-D3": -0.53, "HSE06-D3": -0.54, "ωB97M-V": -0.46}, {"member": "EtSH", "note": "0.7 per nm²; hydrogen-bonded; its class is unchecked against measurements", "r²SCAN+rVV10": -0.58, "rev-vdW-DF2": -0.53, "RPBE-D3": -0.6, "HSE06-D3": -0.66, "ωB97M-V": -0.55}, {"member": "HexSH", "note": "0.7 per nm²; hydrogen-bonded; its class is unchecked against measurements", "r²SCAN+rVV10": -0.82, "rev-vdW-DF2": -0.73, "RPBE-D3": -0.87, "HSE06-D3": -0.91, "ωB97M-V": -0.84}, {"member": "PhSH", "note": "0.7 per nm²; hydrogen-bonded; its class is unchecked against measurements", "r²SCAN+rVV10": -0.77, "rev-vdW-DF2": -0.7, "RPBE-D3": -0.8, "HSE06-D3": -0.9, "ωB97M-V": -0.82}], "agreement": {"margin": 0.05, "all methods": {"on_each_member's_sign": {"agree": 5, "disagree": 0}, "on_each_pair's_order": {"agree": 8, "disagree": 0, "too_close_to_tell": 2}}, "rev-vdW-DF2 against r²SCAN+rVV10": {"on_each_member's_sign": {"agree": 5, "disagree": 0}, "on_each_pair's_order": {"agree": 8, "disagree": 0, "too_close_to_tell": 2}, "mean_difference": 0.058, "mean_absolute_difference_as_percent_of_the_mean_size": 9.4, "mean_absolute_difference_in_changes_between_members_as_percent_of_their_mean_size": 12.5}, "RPBE-D3 against r²SCAN+rVV10": {"on_each_member's_sign": {"agree": 5, "disagree": 0}, "on_each_pair's_order": {"agree": 8, "disagree": 0, "too_close_to_tell": 2}, "mean_difference": -0.034, "mean_absolute_difference_as_percent_of_the_mean_size": 5.5, "mean_absolute_difference_in_changes_between_members_as_percent_of_their_mean_size": 6.7}, "HSE06-D3 against r²SCAN+rVV10": {"on_each_member's_sign": {"agree": 5, "disagree": 0}, "on_each_pair's_order": {"agree": 8, "disagree": 0, "too_close_to_tell": 2}, "mean_difference": -0.076, "mean_absolute_difference_as_percent_of_the_mean_size": 12.3, "mean_absolute_difference_in_changes_between_members_as_percent_of_their_mean_size": 23.1}, "ωB97M-V against r²SCAN+rVV10": {"on_each_member's_sign": {"agree": 5, "disagree": 0}, "on_each_pair's_order": {"agree": 8, "disagree": 0, "too_close_to_tell": 2}, "mean_difference": 0.01, "mean_absolute_difference_as_percent_of_the_mean_size": 6.1, "mean_absolute_difference_in_changes_between_members_as_percent_of_their_mean_size": 26.0}}}]}